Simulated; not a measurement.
{"material": "P4mm BaTiO₃(100) on P4₂/nmc Zn₃P₂(001)", "family": "junctions of semiconductors and insulators", "design": {"substrate": "Zn3P2", "film": "BaTiO3", "fit": 1}, "method": "One abrupt interface between two stoichiometric slabs in vacuum, at 0 K, with the film strained to the substrate. Indices are on the axes of each space group's standard setting. Each crystal was relaxed beforehand in r²SCAN+rVV10 in VASP. The learned potential PET-MAD ranked its faces and endings, and with D3 chose the arrangement, and but for magnetic metals and some other magnets set the film's thinning and inner displacements and each slab's far face, which DFT holds as they are. r²SCAN+rVV10 in our DFT code (PAW, 480 eV, dipole correction) relaxed up to 6 Å on each side of the interface, and the same atoms of each slab alone, for up to three pairs of endings. The values are those of the pair with the highest work of separation less the cost of its two cuts, which is the potential's less what the bare slabs gain in DFT. Band edges are those of the unstrained bulk crystals in HSE06, plus any spin–orbit shift from r²SCAN in VASP, lined up by the atoms' potentials in each slab's middle, and followed to the interface along any field there.", "check_against_measurements": {"summary": "The valence offsets were compared with published measurements on 103 pairs, whatever face was measured, and the conduction offsets on 40, many of them derived from measured gaps. They were 0.91 and 0.93 eV off (root mean square). Half of the valence offsets were within 0.38 eV, but 19 missed by over 1 eV, and the worst by 3.9 eV. Sorted afterwards, those with a face that is said to be made neutral by a partly filled plane, or with a warning of a field, did no better than predicting no change, and those with a gap of over 6 eV were about 1.2 eV off. The work and the dipole are unchecked. About a fifth of the library was added after this comparison: most of its magnets, ordered alloys and semimetals, every crystal of over 24 atoms, and those with Pr, Nd or a noble gas.", "properties": {"valence offset": {"bar": "missed, with a mean error in a change of 0.92 eV, against a bar of 0.35 and 1.76 for predicting no change", "least_change_taken_as_resolved": "0.95 eV"}, "conduction offset": {"bar": "missed, with a mean error in a change of 0.70 eV, against a bar of 0.35 and 1.42 for predicting no change", "least_change_taken_as_resolved": "0.95 eV"}}}, "warnings": ["Only those faces of Zn₃P₂ that have small cells were tried, so it may have one of lower energy.", "Nothing tests how far the two crystals would react in time, or whether this interface could be grown. Other faces, endings or oxygen contents can give very different values."], "caution": "Some of these results are doubtful; see the notes after them.", "substrate": {"formula": "Zn3P2", "space_group": "P4_2/nmc", "lattice_lengths_A": [7.996, 7.996, 11.306], "face": "(001)", "cells_in_the_ending": 1, "outer_planes_before_relaxing": "Zn₂, P₂ at 1.2 Å, Zn₄ at 2.7 Å (the cut goes through a plane of P₄, and leaves it partly filled, with P₂)", "on_the_relaxed_bare_face": "each element's outermost atom lies at a depth of 0.0 Å for Zn and 0.6 Å for P", "hse06_gap_eV": 1.17, "r2scan_rvv10_gap_without_spin_orbit_coupling_eV": 0.67, "spin_orbit_coupling_included": true, "bare_ionisation_energy_eV": 3.25, "bare_electron_affinity_eV": 2.08}, "film": {"formula": "BaTiO3", "space_group": "P4mm", "lattice_lengths_A": [3.976, 3.976, 4.038], "face": "(100)", "cells_in_the_ending": 1, "outer_planes_before_relaxing": "BaO, TiO₂ at 2.0 Å", "on_the_relaxed_bare_face": "each element's outermost atom lies at a depth of 0.0 Å for O, 0.0 Å for Ba and 1.9 Å for Ti", "note": "The lattice lengths are the unstrained crystal's, and the bare levels the strained film's.", "hse06_gap_eV": 3.28, "r2scan_rvv10_gap_without_spin_orbit_coupling_eV": 2.21, "spin_orbit_coupling_included": true, "bare_ionisation_energy_eV": 3.84, "bare_electron_affinity_eV": 0.56}, "fit": "4 cells of BaTiO₃(100) on 1 of Zn₃P₂(001), with [001] along [100], in 63.9 Å² and 180 atoms; the film is strained by +0.5% and −1.0% in the plane and +0.9% along its normal", "values": {"valence_offset_eV": -2.91, "conduction_offset_eV": -0.79, "work_of_separation_J_per_m2": 0.95, "shortest_distance_across_A": 1.94, "interface_dipole_eV": -2.32, "alignment": "staggered (type II), with the lower conduction edge in BaTiO₃ and the higher valence edge in Zn₃P₂"}, "standard_errors": {"work_of_separation_J_per_m2": 0.05, "valence_offset_eV": 0.31, "conduction_offset_eV": 0.31, "interface_dipole_eV": 1.56, "shortest_distance_across_A": 0.01}, "definitions": {"valence_offset_eV": "The film's valence edge less the substrate's.", "conduction_offset_eV": "The film's conduction edge less the substrate's.", "work_of_separation_J_per_m2": "The energy to part the interface into two relaxed slabs, with the film still strained.", "shortest_distance_across_A": "The shortest distance between an atom of the substrate and one of the film.", "interface_dipole_eV": "How far joining raises the film's levels against the substrate's, from where a common vacuum level puts them.", "standard_errors": "Rough allowances for tied endings, a field in a slab, charge in r²SCAN's bands or a semimetal's gap on the k-mesh. They aren't statistical, and leave out the method's own error."}, "search": ["the learned potential PET-MAD, with D3's dispersion, relaxed 32 placings of 4 pairs of endings, and has a work of separation of 1.01 J/m² for this one", "Zn₃P₂ ends, before relaxing and in one cell of its face, in Zn₂, P₂ at 1.2 Å, Zn₄ at 2.7 Å (the cut goes through a plane of P₄, and leaves it partly filled, with P₂)", "BaTiO₃ ends, before relaxing and in one cell of its face, in BaO, TiO₂ at 2.0 Å"], "other_endings": ["in the same DFT with BaTiO₃ ending in TiO₂, BaO at 2.0 Å, which ranks 0.09 J/m² behind: valence offset −3.38 eV, conduction offset −1.26 eV, dipole +0.77 eV and work of separation 0.86 J/m², with a bare ionisation energy of 7.40 eV for BaTiO₃ and O–Zn nearest across (its joined cell's furthest atom, of Zn, moved 0.31 Å; less sure, for a field in a slab and charge in r²SCAN's own bands)", "in the same DFT with Zn₃P₂ ending in P₂, Zn₂ at 1.2 Å, Zn₄ at 1.6 Å, P₄ at 2.9 Å (the cut goes through a plane of P₄, and leaves it partly filled, with P₂) and BaTiO₃ ending in TiO₂, BaO at 2.0 Å, which ranks 0.12 J/m² behind: valence offset −3.38 eV, conduction offset −1.27 eV, dipole −0.63 eV and work of separation 0.81 J/m², with a bare ionisation energy of 4.65 eV for Zn₃P₂, a bare ionisation energy of 7.40 eV for BaTiO₃ and O–Zn nearest across (its joined cell's furthest atom, of Zn, moved 2.08 Å; less sure, for a field in a slab, charge in r²SCAN's own bands, a rearranged joined cell, a rearranged bare slab and the start of a reaction or of mixing)", "another pair of endings ties with the first, in this ranking or in the potential's alone, so its values could have come first"], "bonding": "shortest distance across 1.94 Å (O–Zn, the film's atom first); contacts within 1.17 times their covalent radii and 0.7 Å of both atoms' shortest: O–Zn 3.1 per nm² at 1.94–1.95 Å, Ba–P 6.3 per nm² at 3.55–3.63 Å", "structure": {"cell_A": [[7.996, 0.0, 0.0], [0.0, 7.996, 0.0], [0.0, 0.0, 57.6]], "symbols": "Zn Zn P P Zn Zn Zn Zn P P P P Zn Zn Zn Zn Zn Zn P P P P Zn Zn Zn Zn Zn Zn P P P P Zn Zn Zn Zn Zn Zn P P P P Zn Zn Zn Zn Zn Zn P P P P Zn Zn Zn Zn Zn Zn P P P P Zn Zn Zn Zn Zn Zn P P P P Zn Zn Zn Zn P P Zn Zn Ti O O Ba O Ti O O Ba O Ti O O Ba O Ti O O Ba O Ti O O Ba O Ti O O Ba O Ti O O Ba O Ti O O Ba O Ti O O Ba O Ti O O Ba O Ti O O Ba O Ti O O Ba O Ti O O Ba O Ti O O Ba O Ti O O Ba O Ti O O Ba O Ti O O Ba O Ti O O Ba O Ti O O Ba O Ti O O Ba O", "substrate_atoms": 80, "positions_from_the_learned_potential_A": [[3.96, 5.95, 6.75], [3.96, 2.06, 6.75], [4.02, 0.01, 7.39], [3.98, 4.0, 7.66], [2.39, 0.01, 9.08], [5.63, 7.99, 9.09], [5.62, 3.99, 9.38], [2.35, 4.0, 9.39], [6.04, 1.93, 10.27], [1.95, 1.93, 10.27], [1.97, 6.07, 10.26], [6.05, 6.06, 10.26], [4.01, 5.79, 11.5], [4.0, 2.2, 11.51], [8.0, 2.27, 11.54], [0.01, 5.72, 11.52], [6.02, 7.98, 11.97], [1.97, 7.98, 11.98], [4.0, 0.0, 13.04], [4.0, 4.0, 13.06], [0.0, 0.0, 13.13], [0.0, 4.0, 13.15], [5.97, 4.0, 14.27], [2.02, 4.0, 14.27], [4.0, 1.74, 14.62], [4.0, 6.26, 14.62], [0.0, 6.26, 14.72], [0.0, 1.74, 14.72], [5.97, 2.03, 15.92], [2.03, 2.03, 15.92], [2.03, 5.97, 15.92], [5.97, 5.97, 15.92], [6.26, 0.0, 17.13], [1.74, 0.0, 17.13], [1.74, 4.0, 17.23], [6.26, 4.0, 17.23], [4.0, 5.97, 17.58], [4.0, 2.02, 17.58], [4.0, 0.0, 18.7], [0.0, 0.0, 18.71], [4.0, 4.0, 18.79], [0.0, 4.0, 18.8], [0.0, 6.02, 19.92], [0.0, 1.97, 19.92], [2.26, 0.0, 20.27], [5.74, 0.0, 20.27], [5.74, 4.0, 20.37], [2.26, 4.0, 20.37], [6.03, 1.97, 21.58], [1.97, 1.97, 21.58], [1.97, 6.03, 21.58], [6.03, 6.03, 21.58], [4.0, 5.74, 22.78], [4.0, 2.26, 22.78], [0.0, 2.26, 22.88], [0.0, 5.74, 22.88], [6.02, 0.0, 23.23], [1.97, 0.0, 23.23], [4.0, 0.0, 24.35], [4.0, 4.0, 24.33], [0.0, 0.0, 24.43], [8.0, 4.0, 24.42], [5.97, 4.03, 25.51], [2.03, 4.03, 25.51], [4.0, 1.71, 25.97], [4.0, 6.32, 26.01], [0.0, 6.22, 26.01], [8.0, 1.8, 25.99], [5.95, 2.05, 27.21], [2.04, 2.04, 27.21], [2.04, 5.95, 27.22], [5.96, 5.95, 27.22], [6.42, 0.01, 28.17], [1.56, 0.01, 28.17], [1.59, 3.99, 28.35], [6.4, 4.0, 28.35], [7.99, 7.98, 29.91], [0.0, 3.98, 30.02], [7.97, 6.01, 30.95], [7.97, 1.96, 30.96], [0.05, 5.89, 50.73], [1.86, 6.04, 50.85], [7.91, 0.09, 50.85], [5.99, 7.95, 48.93], [7.94, 6.01, 48.85], [0.05, 5.89, 46.84], [1.91, 6.01, 46.86], [7.94, 0.05, 46.86], [5.99, 7.95, 44.88], [7.94, 6.0, 44.88], [0.05, 5.89, 42.87], [1.91, 6.02, 42.87], [7.94, 0.05, 42.87], [5.99, 7.95, 40.86], [7.94, 6.0, 40.86], [0.05, 5.89, 38.86], [1.91, 6.02, 38.86], [7.94, 0.05, 38.86], [5.97, 7.95, 36.88], [7.95, 6.0, 36.83], [0.01, 5.92, 34.89], [1.92, 6.0, 34.83], [7.95, 0.03, 34.83], [5.93, 7.97, 32.94], [7.94, 6.02, 32.87], [4.05, 5.89, 50.73], [5.86, 6.04, 50.85], [3.91, 0.09, 50.85], [1.99, 7.95, 48.93], [3.94, 6.01, 48.85], [4.05, 5.89, 46.84], [5.9, 6.01, 46.86], [3.94, 0.05, 46.86], [2.0, 7.95, 44.88], [3.94, 6.0, 44.88], [4.04, 5.89, 42.87], [5.91, 6.02, 42.87], [3.94, 0.05, 42.87], [2.0, 7.95, 40.86], [3.94, 6.0, 40.86], [4.04, 5.89, 38.86], [5.91, 6.02, 38.86], [3.94, 0.05, 38.86], [2.01, 7.96, 36.88], [3.94, 6.0, 36.88], [4.01, 5.94, 34.84], [5.95, 5.99, 34.84], [3.96, 0.02, 34.87], [2.03, 7.97, 32.94], [3.95, 6.0, 32.96], [0.05, 1.9, 50.73], [1.86, 2.04, 50.85], [7.91, 4.09, 50.85], [5.99, 3.96, 48.93], [7.94, 2.01, 48.85], [0.05, 1.89, 46.84], [1.91, 2.01, 46.86], [7.94, 4.05, 46.86], [5.99, 3.95, 44.88], [7.94, 2.0, 44.88], [0.05, 1.9, 42.87], [1.91, 2.03, 42.87], [7.94, 4.04, 42.87], [5.99, 3.95, 40.86], [7.94, 2.0, 40.86], [0.05, 1.9, 38.86], [1.91, 2.03, 38.86], [7.94, 4.04, 38.86], [5.97, 3.96, 36.88], [7.95, 2.0, 36.83], [0.01, 1.91, 34.89], [1.92, 2.0, 34.84], [7.95, 4.03, 34.81], [5.93, 3.97, 32.95], [7.94, 1.98, 32.87], [4.05, 1.9, 50.73], [5.86, 2.04, 50.85], [3.91, 4.09, 50.85], [1.99, 3.96, 48.93], [3.94, 2.01, 48.85], [4.05, 1.89, 46.84], [5.9, 2.01, 46.86], [3.94, 4.05, 46.86], [2.0, 3.95, 44.88], [3.94, 2.0, 44.88], [4.04, 1.9, 42.87], [5.91, 2.03, 42.87], [3.94, 4.04, 42.87], [2.0, 3.95, 40.86], [3.94, 2.0, 40.86], [4.04, 1.9, 38.86], [5.91, 2.03, 38.86], [3.94, 4.04, 38.86], [2.0, 3.96, 36.88], [3.94, 2.01, 36.88], [4.01, 1.94, 34.84], [5.95, 2.0, 34.84], [3.96, 4.02, 34.87], [2.03, 3.97, 32.95], [3.95, 2.01, 32.96]], "relaxed_positions_A": [[3.96, 5.95, 6.75], [3.96, 2.06, 6.75], [4.02, 0.01, 7.39], [3.98, 4.0, 7.66], [2.39, 0.01, 9.08], [5.63, 7.99, 9.09], [5.62, 3.99, 9.38], [2.35, 4.0, 9.39], [6.04, 1.93, 10.27], [1.95, 1.93, 10.27], [1.97, 6.07, 10.26], [6.05, 6.06, 10.26], [4.01, 5.79, 11.5], [4.0, 2.2, 11.51], [8.0, 2.27, 11.54], [0.01, 5.72, 11.52], [6.02, 7.98, 11.97], [1.97, 7.98, 11.98], [4.0, 0.0, 13.04], [4.0, 4.0, 13.06], [0.0, 0.0, 13.13], [0.0, 4.0, 13.15], [5.97, 4.0, 14.27], [2.02, 4.0, 14.27], [4.0, 1.74, 14.62], [4.0, 6.26, 14.62], [0.0, 6.26, 14.72], [0.0, 1.74, 14.72], [5.97, 2.03, 15.92], [2.03, 2.03, 15.92], [2.03, 5.97, 15.92], [5.97, 5.97, 15.92], [6.26, 0.0, 17.13], [1.74, 0.0, 17.13], [1.74, 4.0, 17.23], [6.26, 4.0, 17.23], [4.0, 5.97, 17.58], [4.0, 2.02, 17.58], [4.0, 0.0, 18.7], [0.0, 0.0, 18.71], [4.0, 4.0, 18.79], [0.0, 4.0, 18.8], [0.0, 6.02, 19.92], [0.0, 1.97, 19.92], [2.26, 0.0, 20.27], [5.74, 0.0, 20.27], [5.74, 4.0, 20.37], [2.26, 4.0, 20.37], [6.03, 1.97, 21.58], [1.97, 1.97, 21.58], [1.97, 6.03, 21.58], [6.03, 6.03, 21.58], [4.0, 5.74, 22.78], [4.0, 2.26, 22.78], [0.0, 2.26, 22.88], [0.0, 5.74, 22.88], [6.02, 0.0, 23.23], [1.97, 0.0, 23.23], [4.0, 0.0, 24.35], [4.0, 4.0, 24.35], [-0.0, -0.0, 24.45], [8.0, 4.0, 24.43], [5.97, 4.01, 25.51], [2.02, 4.01, 25.52], [4.0, 1.72, 25.96], [4.0, 6.28, 25.97], [0.0, 6.2, 26.02], [8.0, 1.8, 26.02], [5.94, 2.04, 27.23], [2.06, 2.04, 27.24], [2.06, 5.96, 27.24], [5.94, 5.96, 27.24], [6.45, 0.0, 28.16], [1.54, 0.0, 28.16], [1.61, 4.0, 28.35], [6.39, 4.0, 28.35], [8.0, 7.99, 29.96], [0.0, 3.99, 30.04], [7.98, 6.01, 30.99], [7.98, 1.97, 30.99], [0.05, 5.9, 50.77], [1.86, 6.04, 50.89], [7.91, 0.09, 50.89], [5.99, 7.95, 48.97], [7.94, 6.01, 48.89], [0.05, 5.89, 46.88], [1.91, 6.01, 46.89], [7.94, 0.05, 46.89], [5.99, 7.95, 44.91], [7.94, 6.0, 44.91], [0.05, 5.9, 42.91], [1.91, 6.02, 42.9], [7.94, 0.05, 42.91], [5.99, 7.95, 40.9], [7.94, 6.0, 40.9], [0.05, 5.9, 38.89], [1.91, 6.02, 38.89], [7.94, 0.05, 38.89], [5.97, 7.96, 36.91], [7.95, 6.0, 36.89], [0.01, 5.92, 34.92], [1.92, 6.0, 34.88], [7.95, 0.03, 34.88], [5.94, 7.97, 32.95], [7.94, 6.02, 32.93], [4.05, 5.9, 50.77], [5.86, 6.04, 50.89], [3.91, 0.09, 50.89], [1.99, 7.95, 48.97], [3.94, 6.01, 48.89], [4.05, 5.89, 46.88], [5.9, 6.01, 46.89], [3.94, 0.05, 46.89], [2.0, 7.95, 44.91], [3.94, 6.0, 44.91], [4.05, 5.9, 42.91], [5.91, 6.02, 42.9], [3.94, 0.05, 42.91], [2.0, 7.95, 40.9], [3.94, 6.0, 40.9], [4.05, 5.9, 38.89], [5.91, 6.02, 38.89], [3.94, 0.05, 38.89], [2.01, 7.96, 36.91], [3.94, 6.01, 36.93], [4.02, 5.94, 34.86], [5.95, 6.0, 34.88], [3.96, 0.02, 34.91], [2.03, 7.97, 32.96], [3.95, 6.0, 33.01], [0.05, 1.9, 50.77], [1.86, 2.04, 50.89], [7.91, 4.09, 50.89], [5.99, 3.96, 48.97], [7.94, 2.01, 48.89], [0.05, 1.9, 46.88], [1.91, 2.01, 46.89], [7.94, 4.05, 46.89], [5.99, 3.95, 44.91], [7.94, 2.0, 44.91], [0.05, 1.9, 42.91], [1.91, 2.03, 42.9], [7.94, 4.05, 42.91], [5.99, 3.95, 40.9], [7.94, 2.0, 40.9], [0.05, 1.9, 38.89], [1.91, 2.03, 38.89], [7.94, 4.05, 38.89], [5.97, 3.96, 36.91], [7.95, 2.01, 36.89], [0.01, 1.92, 34.92], [1.92, 2.0, 34.88], [7.95, 4.03, 34.87], [5.94, 3.97, 32.95], [7.94, 1.99, 32.93], [4.05, 1.9, 50.77], [5.86, 2.04, 50.89], [3.91, 4.09, 50.89], [1.99, 3.96, 48.97], [3.94, 2.01, 48.89], [4.05, 1.9, 46.88], [5.9, 2.01, 46.89], [3.94, 4.05, 46.89], [2.0, 3.95, 44.91], [3.94, 2.0, 44.91], [4.05, 1.9, 42.91], [5.91, 2.03, 42.9], [3.94, 4.05, 42.91], [2.0, 3.95, 40.9], [3.94, 2.0, 40.9], [4.05, 1.9, 38.89], [5.91, 2.03, 38.89], [3.94, 4.05, 38.89], [2.01, 3.96, 36.91], [3.94, 2.01, 36.93], [4.02, 1.95, 34.86], [5.95, 2.0, 34.88], [3.96, 4.01, 34.91], [2.02, 3.97, 32.95], [3.95, 2.01, 33.01]], "largest_force_eV_per_A": 0.057}, "notes_on_the_results": {"warnings": ["Zn₃P₂'s bare levels, and so the dipole, are those of its partly filled plane, and may be far from a real surface's. So may the line-up, where the crystals hardly bond.", "In r²SCAN's narrower gaps the two crystals' bands overlap, so charge that passes between them may make the offsets too small."]}, "run_times": ["structure search with the learned potential PET-MAD and D3 (180 atoms): 410 s on 16 vCPUs (AMD EPYC).", "r²SCAN+rVV10 potentials and edges of a bulk crystal in our DFT code, 2 runs (5 to 40 atoms): 7 to 21 s each on 16 vCPUs (AMD EPYC, Intel Xeon).", "HSE06 band edges of a bulk crystal in our DFT code (40 atoms): 12 s on 60 vCPUs (AMD EPYC).", "HSE06 band edges of a bulk crystal in our DFT code (5 atoms): 14 s on 16 vCPUs (Intel Xeon).", "r²SCAN+rVV10 relaxation of a slab in our DFT code, 7 runs (80 to 180 atoms): 41 to 1,401 s each on 16 vCPUs (AMD EPYC, Intel Xeon).", "r²SCAN+rVV10 single point of a slab in our DFT code, 3 runs (180 atoms): 219 to 1,887 s each on 60 vCPUs (Intel Xeon).", "r²SCAN+rVV10 single point of a slab in our DFT code, 4 runs (80 to 100 atoms): 66 to 104 s each on 16 vCPUs (AMD EPYC, Intel Xeon)."]}